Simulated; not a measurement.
{"formula": "SrPt2S4", "space_group": "P2_1/m", "property": "infrared spectrum", "method": {"name": "r²SCAN, from the harmonic vibrations at Γ and the Born charges", "program": "dft", "known_error": "In our tests of r²SCAN on 200 measured infrared and Raman lines of 41 crystals, half of the frequencies were within 1.6% and nine in ten within 7%, soft ones worst, but no intensity was compared with a measurement."}, "notes": ["By symmetry, the optical modes are 11Ag + 7Bg, seen in Raman spectra alone; and 9Au + 12Bu, seen in infrared spectra alone.", "Only a few kinds of bond are examined in naming a mode's motion, so it may also stretch others.", "The lines are at their harmonic, transverse frequencies. Stability away from Γ wasn't calculated. Intensities are areas, averaged over directions and for a mole of the formula as it's written. A relative one has the largest as 100, and is null where symmetry forbids the line. Brackets give the direction of the field that is absorbed. Only the main shares of the kinetic energy are given.", "The values leave out spin–orbit coupling.", "The remaining notes are on the crystal's structure and ground state.", "The gap in r²SCAN is typically 20 to 30% too narrow, by our tests."], "structure": {"cell": {"a": 6.748, "b": 6.879, "c": 6.829, "beta": 107.94}, "sites": [["Sr", "2e", 0.294, 0.25, 0.5018], ["Pt", "2a", 0, 0, 0], ["Pt", "2e", 0.5105, 0.25, 0.0013], ["S", "2e", 0.0232, 0.25, 0.7789], ["S", "2e", 0.7966, 0.25, 0.4902], ["S", "4f", 0.3602, 0.0075, 0.1449]], "relaxed_in": "r²SCAN", "starting_structure": "a guess, made by putting other elements into a known structure and scaling its cell"}, "values": {"infrared_active_lines": 21, "strongest_line_cm-1": 469, "its_intensity_km_per_mol": 142, "total_intensity_km_per_mol": 768, "highest_polar_longitudinal_frequency_cm-1": 475, "lines": [{"frequency_cm-1": 36, "symmetry": "Au (∥ b)", "relative_intensity": 70, "raman_active": false, "kinetic_energy": "Sr 75%"}, {"frequency_cm-1": 44, "symmetry": "Bu (⊥ b)", "relative_intensity": 72, "raman_active": false, "kinetic_energy": "Sr 73%, Pt 19%"}, {"frequency_cm-1": 56, "symmetry": "Bg", "relative_intensity": null, "raman_active": true, "kinetic_energy": "Sr 91%"}, {"frequency_cm-1": 59, "symmetry": "Ag", "relative_intensity": null, "raman_active": true, "kinetic_energy": "Sr 91%"}, {"frequency_cm-1": 75, "symmetry": "Au (∥ b)", "relative_intensity": 0, "raman_active": false, "kinetic_energy": "Pt 62%, S 30%"}, {"frequency_cm-1": 80, "symmetry": "Ag", "relative_intensity": null, "raman_active": true, "kinetic_energy": "Pt 71%, S 28%"}, {"frequency_cm-1": 81, "symmetry": "Bu (⊥ b)", "relative_intensity": 10, "raman_active": false, "kinetic_energy": "Pt 80%"}, {"frequency_cm-1": 93, "symmetry": "Au (∥ b)", "relative_intensity": 6, "raman_active": false, "kinetic_energy": "Pt 84%"}, {"frequency_cm-1": 101, "symmetry": "Ag", "relative_intensity": null, "raman_active": true, "kinetic_energy": "Sr 87%"}, {"frequency_cm-1": 103, "symmetry": "Au (∥ b)", "relative_intensity": 0, "raman_active": false, "kinetic_energy": "Pt 85%"}, {"frequency_cm-1": 109, "symmetry": "Bu (⊥ b)", "relative_intensity": 34, "raman_active": false, "kinetic_energy": "S 80%, Pt 19%"}, {"frequency_cm-1": 110, "symmetry": "Bu (⊥ b)", "relative_intensity": 62, "raman_active": false, "kinetic_energy": "Sr 60%, Pt 35%"}, {"frequency_cm-1": 115, "symmetry": "Ag", "relative_intensity": null, "raman_active": true, "kinetic_energy": "S 59%, Pt 27%"}, {"frequency_cm-1": 130, "symmetry": "Bu (⊥ b)", "relative_intensity": 34, "raman_active": false, "kinetic_energy": "Pt 66%, Sr 21%"}, {"frequency_cm-1": 132, "symmetry": "Bg", "relative_intensity": null, "raman_active": true, "kinetic_energy": "S 92%"}, {"frequency_cm-1": 133, "symmetry": "Ag", "relative_intensity": null, "raman_active": true, "kinetic_energy": "Pt 83%"}, {"frequency_cm-1": 138, "symmetry": "Au (∥ b)", "relative_intensity": 27, "raman_active": false, "kinetic_energy": "S 61%, Pt 39%"}, {"frequency_cm-1": 148, "symmetry": "Bu (⊥ b)", "relative_intensity": 3, "raman_active": false, "kinetic_energy": "Pt 94%"}, {"frequency_cm-1": 182, "symmetry": "Bg", "relative_intensity": null, "raman_active": true, "kinetic_energy": "Pt 91%"}, {"frequency_cm-1": 188, "symmetry": "Ag", "relative_intensity": null, "raman_active": true, "kinetic_energy": "S 100%"}, {"frequency_cm-1": 218, "symmetry": "Bu (⊥ b)", "relative_intensity": 11, "raman_active": false, "kinetic_energy": "S 78%, Pt 22%"}, {"frequency_cm-1": 269, "symmetry": "Au (∥ b)", "relative_intensity": 9, "raman_active": false, "kinetic_energy": "S 84%, Pt 15%"}, {"frequency_cm-1": 276, "symmetry": "Ag", "relative_intensity": null, "raman_active": true, "kinetic_energy": "S 99%"}, {"frequency_cm-1": 287, "symmetry": "Bg", "relative_intensity": null, "raman_active": true, "kinetic_energy": "S 94%"}, {"frequency_cm-1": 302, "symmetry": "Bu (⊥ b)", "relative_intensity": 11, "raman_active": false, "kinetic_energy": "S 87%"}, {"frequency_cm-1": 314, "symmetry": "Ag", "relative_intensity": null, "raman_active": true, "kinetic_energy": "S 98%"}, {"frequency_cm-1": 330, "symmetry": "Bg", "relative_intensity": null, "raman_active": true, "kinetic_energy": "S 100%"}, {"frequency_cm-1": 331, "symmetry": "Bg", "relative_intensity": null, "raman_active": true, "kinetic_energy": "S 99%"}, {"frequency_cm-1": 333, "symmetry": "Au (∥ b)", "relative_intensity": 2, "raman_active": false, "kinetic_energy": "S 85%"}, {"frequency_cm-1": 336, "symmetry": "Bu (⊥ b)", "relative_intensity": 27, "raman_active": false, "kinetic_energy": "S 90%"}, {"frequency_cm-1": 348, "symmetry": "Au (∥ b)", "relative_intensity": 25, "raman_active": false, "kinetic_energy": "S 90%"}, {"frequency_cm-1": 352, "symmetry": "Ag", "relative_intensity": null, "raman_active": true, "kinetic_energy": "S 91%"}, {"frequency_cm-1": 367, "symmetry": "Bu (⊥ b)", "relative_intensity": 22, "raman_active": false, "kinetic_energy": "S 86%"}, {"frequency_cm-1": 371, "symmetry": "Au (∥ b)", "relative_intensity": 12, "raman_active": false, "kinetic_energy": "S 87%"}, {"frequency_cm-1": 388, "symmetry": "Bg", "relative_intensity": null, "raman_active": true, "kinetic_energy": "S 98%"}, {"frequency_cm-1": 393, "symmetry": "Bu (⊥ b)", "relative_intensity": 5, "raman_active": false, "kinetic_energy": "S 99%"}, {"frequency_cm-1": 404, "symmetry": "Ag", "relative_intensity": null, "raman_active": true, "kinetic_energy": "S 99%"}, {"frequency_cm-1": 467, "symmetry": "Ag", "relative_intensity": null, "raman_active": true, "kinetic_energy": "S 100%", "motion": "stretches S–S"}, {"frequency_cm-1": 469, "symmetry": "Bu (⊥ b)", "relative_intensity": 100, "raman_active": false, "kinetic_energy": "S 99%", "motion": "stretches S–S"}]}, "ground_state": {"method": "r²SCAN", "program": "dft", "energy_above_hull_meV_per_atom": 80, "magnetic_order": "none"}, "notes_on_the_results": {"notes": ["The Born charges, as means over directions and each element's atoms, are 2.90 for Sr, −0.24 for Pt and −0.60 for S. A line's dipole needn't follow from the mean Born charges, since their principal values run from −1.52 to 1.67 for Pt and from −1.96 to 1.74 for S."]}, "run_times": {"this_property": ["r²SCAN DFPT Γ-point phonons, permittivity and Born charges with their ground state (14 atoms, 48 k-points, further k-points of its own for the field's response): 1.8 min on 16 vCPUs (Intel Xeon).", "r²SCAN DFPT Γ-point phonons with their ground state (14 atoms, 192 k-points): 55 s on 16 vCPUs (AMD EPYC).", "Together these used 43 vCPU-minutes."]}}